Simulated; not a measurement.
{"material": "Pm-3m NiAl(110) on Pnma SrSnO₃(001)", "family": "metals on semiconductors and insulators", "design": {"substrate": "SrSnO3", "film": "NiAl", "fit": 1}, "method": "One abrupt interface between two stoichiometric slabs in vacuum, at 0 K, with the film strained to the substrate. Indices are on the axes of each space group's standard setting. Each crystal was relaxed beforehand in r²SCAN+rVV10 in VASP. The learned potential PET-MAD ranked its faces and endings, and with D3 chose the arrangement, and but for magnetic metals and some other magnets set the film's thinning and inner displacements and each slab's far face, which DFT holds as they are. r²SCAN+rVV10 in our DFT code (PAW, 480 eV, dipole correction) relaxed up to 6 Å on each side of the interface, and the same atoms of each slab alone, for up to three pairs of endings. The values are those of the pair with the highest work of separation less the cost of its two cuts, which is the potential's less what the bare slabs gain in DFT. Band edges are those of the unstrained bulk crystals in HSE06, plus any spin–orbit shift from r²SCAN in VASP, lined up by the atoms' potentials in each slab's middle, and followed to the interface along any field there.", "check_against_measurements": {"summary": "The barriers were compared with published measurements on 249 pairs, whatever face was measured and with a pair's two barriers related by its measured gap, and were 0.45 eV off for electrons and 0.53 for holes (root mean square), with the largest misses on wide gaps. Their differences between two substrates under one metal beat predicting none, though for electrons only narrowly without the gaps of over 5 eV, but those between two metals on one substrate didn't: they were 0.44 eV off against 0.38, though 70% of those measured at 0.2 eV or more had the right sign. The works were compared with those of 62 pairs, mostly from liquid drops on ceramics or glass and then raised by 28% (the median by which the solid metals' calculated surface energies exceed their liquids' measured surface tensions), and were 0.76 J/m² too high on average, most of all on nitrides, SiC and diamond, and their differences were worse than predicting none (1.04 against 0.54 J/m²). The dipole is unchecked. Where two metals' barriers were calculated to differ by 0.65 eV or more, the measured difference was typically a third of that, so a ranking of metals is the calculation's, and may not hold in real contacts. The 25 electron barriers that were calculated at 0.6 eV or less, with 1.5 eV or more for holes, were 0.5 eV too low on average. About a fifth of the library was added after this comparison: most of its magnets, ordered alloys and semimetals, every crystal of over 24 atoms, and those with Pr, Nd or a noble gas. Eleven electron barriers with those metals, seven of them Cr's, were then 0.77 eV off, or 0.43 without Cr on BN, which was 2.2 eV too low. Three more were stopped unfinished.", "properties": {"electron barrier": {"bar": "missed, with an error in a change of substrate of 0.63 eV, against a bar of 0.40 and 1.31 for predicting no change", "least_change_taken_as_resolved": "0.65 eV"}, "hole barrier": {"bar": "missed, with an error in a change of substrate of 0.80 eV, against a bar of 0.40 and 1.71 for predicting no change", "least_change_taken_as_resolved": "0.8 eV"}}, "failed": {"a barrier's change between two metals on one substrate": "an error of 0.44 eV, against a bar of 0.40 and 0.38 for predicting no change", "work of separation": "an error in a change of 1.04 J/m², against a bar of 0.45 and 0.54 for predicting no change"}}, "known_limit": "Against measurements of liquid metals on crystals with a gap, this method's works of separation did worse than predicting no change. They are those of ideal, clean faces, and can be many times the measured ones, above all on diamond, SiC and nitrides.", "warnings": ["Nothing tests how far the two crystals would react in time, or whether this interface could be grown. Other faces, endings or oxygen contents can give very different values."], "caution": "Some of these results are doubtful; see the notes after them.", "substrate": {"formula": "SrSnO3", "space_group": "Pnma", "lattice_lengths_A": [5.719, 8.081, 5.718], "face": "(001)", "cells_in_the_ending": 1, "outer_planes_before_relaxing": "O₂, O at 0.9 Å, Sr₂Sn₂ at 1.2 Å, O at 1.6 Å", "on_the_relaxed_bare_face": "each element's outermost atom lies at a depth of 0.0 Å for O, 0.7 Å for Sr and 1.1 Å for Sn", "hse06_gap_eV": 3.57, "r2scan_rvv10_gap_without_spin_orbit_coupling_eV": 2.65, "spin_orbit_coupling_included": true, "bare_ionisation_energy_eV": 7.52, "bare_electron_affinity_eV": 3.95}, "film": {"formula": "NiAl", "space_group": "Pm-3m", "lattice_lengths_A": [2.857, 2.857, 2.857], "face": "(110)", "cells_in_the_ending": 1, "outer_planes_before_relaxing": "NiAl, NiAl at 2.0 Å", "on_the_relaxed_bare_face": "each element's outermost atom lies at a depth of 0.0 Å for Al and 0.2 Å for Ni", "note": "The lattice lengths are the unstrained crystal's, and the bare levels the strained film's.", "bare_work_function_eV": 4.88}, "fit": "4 cells of NiAl(110) on 1 of SrSnO₃(001), with [001] along [100], in 46.2 Å² and 118 atoms; the film is strained by +0.1% and +0.0% in the plane and +0.1% along its normal", "values": {"electron_barrier_eV": -0.23, "hole_barrier_eV": 3.81, "work_of_separation_J_per_m2": 1.97, "shortest_distance_across_A": 1.84, "interface_dipole_eV": 1.16}, "standard_errors": {"electron_barrier_eV": 0.23, "hole_barrier_eV": 0.23, "interface_dipole_eV": 0.23}, "definitions": {"electron_barrier_eV": "The substrate's conduction edge less the Fermi level.", "hole_barrier_eV": "The Fermi level less the substrate's valence edge.", "work_of_separation_J_per_m2": "The energy to part the interface into two relaxed slabs, with the film still strained.", "shortest_distance_across_A": "The shortest distance between an atom of the substrate and one of the film.", "interface_dipole_eV": "How far joining raises the film's levels against the substrate's, from where a common vacuum level puts them.", "standard_errors": "Rough allowances for tied endings, a field in a slab, charge in r²SCAN's bands or a semimetal's gap on the k-mesh. They aren't statistical, and leave out the method's own error."}, "search": ["the learned potential PET-MAD, with D3's dispersion, relaxed 32 placings of 2 pairs of endings, and has a work of separation of 2.22 J/m² for this one", "SrSnO₃ ends, before relaxing and in one cell of its face, in O₂, O at 0.9 Å, Sr₂Sn₂ at 1.2 Å, O at 1.6 Å", "NiAl ends, before relaxing and in one cell of its face, in NiAl, NiAl at 2.0 Å"], "other_endings": ["in the same DFT with SrSnO₃ ending in O, O at 0.4 Å, O at 1.2 Å, Sr₂Sn₂ at 1.6 Å (the cut goes through a plane of O₂, and leaves it partly filled, with O), which ranks 0.20 J/m² behind: electron barrier −0.03 eV, hole barrier 3.60 eV, dipole +0.97 eV and work of separation 1.92 J/m², with a bare ionisation energy of 7.50 eV for SrSnO₃ and Al–O nearest across (its joined cell's furthest atom, of O, moved 2.16 Å; less sure, for charge in r²SCAN's own bands, a negative barrier, a rearranged joined cell, a rearranged bare slab and the start of a reaction or of mixing)"], "bonding": "shortest distance across 1.84 Å (Al–O, the film's atom first); contacts within 1.17 times their covalent radii and 0.7 Å of both atoms' shortest: Al–O 10.8 per nm² at 1.84–1.93 Å, Ni–O 4.3 per nm² at 1.93–1.98 Å, Ni–Sn 4.3 per nm² at 2.56–2.66 Å", "structure": {"cell_A": [[5.719, 0.0, 0.0], [0.0, 8.081, 0.0], [0.0, 0.0, 44.8]], "symbols": "O O O Sr Sn Sn Sr O O O O O O Sr Sn Sn Sr O O O O O O Sr Sn Sn Sr O O O O O O Sr Sn Sn Sr O O O O O O Sr Sn Sn Sr O O O O O O Sr Sn Sn Sr O O O O O O Sr Sn Sn Sr O O O Ni Al Ni Al Ni Al Ni Al Ni Al Ni Al Ni Al Ni Al Ni Al Ni Al Ni Al Ni Al Ni Al Ni Al Ni Al Ni Al Ni Al Ni Al Ni Al Ni Al Ni Al Ni Al Ni Al Ni Al", "substrate_atoms": 70, "positions_from_the_learned_potential_A": [[1.72, 8.01, 6.89], [1.72, 4.11, 6.89], [5.39, 2.02, 7.46], [2.87, 6.06, 7.81], [0.1, 3.99, 7.97], [0.1, 0.05, 7.97], [2.83, 2.02, 7.6], [5.43, 6.06, 8.06], [4.04, 0.22, 9.03], [4.05, 3.82, 9.03], [1.12, 0.26, 9.69], [1.12, 3.78, 9.69], [2.74, 6.06, 10.34], [5.52, 2.02, 10.79], [2.86, 4.04, 10.73], [2.86, 8.08, 10.73], [0.13, 6.06, 10.78], [2.98, 2.02, 11.12], [4.47, 7.8, 11.99], [4.47, 4.32, 11.99], [1.62, 7.8, 12.37], [1.62, 4.32, 12.37], [0.07, 2.02, 13.23], [3.01, 6.06, 13.58], [0.0, 4.04, 13.61], [0.0, 0.0, 13.61], [2.71, 2.02, 13.64], [5.65, 6.06, 13.99], [4.1, 0.28, 14.85], [4.1, 3.76, 14.85], [1.24, 0.28, 15.23], [1.24, 3.76, 15.23], [2.79, 6.06, 16.09], [5.57, 2.02, 16.44], [2.86, 4.04, 16.47], [2.86, 0.0, 16.47], [0.15, 6.06, 16.5], [2.93, 2.02, 16.85], [4.47, 7.8, 17.71], [4.47, 4.32, 17.71], [1.62, 7.8, 18.08], [1.62, 4.32, 18.08], [0.07, 2.02, 18.95], [3.01, 6.06, 19.3], [0.0, 4.04, 19.33], [0.0, 0.0, 19.33], [2.71, 2.02, 19.36], [5.65, 6.06, 19.71], [4.1, 0.28, 20.57], [4.1, 3.76, 20.57], [1.21, 0.21, 20.99], [1.22, 3.83, 20.97], [2.85, 6.06, 21.92], [5.59, 2.05, 22.1], [2.86, 4.03, 22.17], [2.86, 8.08, 22.14], [0.09, 6.07, 22.21], [2.86, 2.02, 22.43], [4.38, 7.91, 23.59], [4.42, 4.28, 23.56], [1.57, 7.84, 23.84], [1.55, 4.28, 23.8], [5.59, 2.06, 24.56], [3.01, 5.99, 24.68], [0.09, 4.01, 25.21], [0.11, 0.14, 25.21], [2.98, 1.77, 24.77], [5.33, 6.15, 25.56], [3.15, 7.28, 26.67], [3.26, 3.16, 26.67], [3.27, 2.43, 37.77], [4.7, 4.45, 37.91], [3.27, 4.44, 35.8], [4.7, 2.42, 35.85], [3.27, 2.42, 33.83], [4.7, 4.44, 33.82], [3.27, 4.45, 31.81], [4.7, 2.43, 31.83], [3.28, 2.42, 29.84], [4.72, 4.46, 29.83], [3.27, 4.6, 28.01], [4.68, 2.54, 27.74], [3.27, 6.47, 37.77], [4.7, 0.41, 37.91], [3.27, 0.4, 35.8], [4.7, 6.47, 35.85], [3.27, 6.47, 33.83], [4.7, 0.4, 33.82], [3.27, 0.39, 31.8], [4.72, 6.47, 31.8], [3.29, 6.46, 29.82], [4.72, 0.43, 29.82], [3.29, 0.57, 28.01], [4.75, 6.51, 27.33], [0.41, 2.43, 37.77], [1.84, 4.45, 37.91], [0.41, 4.44, 35.8], [1.84, 2.42, 35.85], [0.41, 2.42, 33.83], [1.84, 4.44, 33.82], [0.41, 4.44, 31.83], [1.84, 2.43, 31.83], [0.41, 2.46, 29.8], [1.82, 4.48, 29.84], [0.45, 4.47, 27.83], [1.87, 2.53, 27.78], [0.41, 6.47, 37.77], [1.84, 0.41, 37.91], [0.41, 0.4, 35.8], [1.84, 6.47, 35.85], [0.41, 6.47, 33.83], [1.84, 0.4, 33.82], [0.41, 0.41, 31.82], [1.82, 6.47, 31.78], [0.33, 6.52, 29.6], [1.81, 0.42, 29.82], [0.39, 0.53, 27.77], [1.9, 6.57, 27.81]], "relaxed_positions_A": [[1.72, 8.01, 6.89], [1.72, 4.11, 6.89], [5.39, 2.02, 7.46], [2.87, 6.06, 7.81], [0.1, 3.99, 7.97], [0.1, 0.05, 7.97], [2.83, 2.02, 7.6], [5.43, 6.06, 8.06], [4.04, 0.22, 9.03], [4.05, 3.82, 9.03], [1.12, 0.26, 9.69], [1.12, 3.78, 9.69], [2.74, 6.06, 10.34], [5.52, 2.02, 10.79], [2.86, 4.04, 10.73], [2.86, 8.08, 10.73], [0.13, 6.06, 10.78], [2.98, 2.02, 11.12], [4.47, 7.8, 11.99], [4.47, 4.32, 11.99], [1.62, 7.8, 12.37], [1.62, 4.32, 12.37], [0.07, 2.02, 13.23], [3.01, 6.06, 13.58], [0.0, 4.04, 13.61], [0.0, 0.0, 13.61], [2.71, 2.02, 13.64], [5.65, 6.06, 13.99], [4.1, 0.28, 14.85], [4.1, 3.76, 14.85], [1.24, 0.28, 15.23], [1.24, 3.76, 15.23], [2.79, 6.06, 16.09], [5.57, 2.02, 16.44], [2.86, 4.04, 16.47], [2.86, 0.0, 16.47], [0.15, 6.06, 16.5], [2.93, 2.02, 16.85], [4.47, 7.8, 17.71], [4.47, 4.32, 17.71], [1.62, 7.8, 18.08], [1.62, 4.32, 18.08], [0.07, 2.02, 18.95], [3.01, 6.06, 19.3], [0.0, 4.04, 19.33], [0.0, 0.0, 19.33], [2.71, 2.02, 19.36], [5.65, 6.06, 19.71], [4.1, 0.28, 20.57], [4.1, 3.76, 20.57], [1.22, 0.24, 20.95], [1.24, 3.8, 20.93], [2.81, 6.06, 21.87], [5.6, 2.05, 22.13], [2.85, 4.02, 22.17], [2.85, 8.07, 22.15], [0.08, 6.08, 22.26], [2.86, 2.01, 22.43], [4.36, 7.89, 23.56], [4.4, 4.28, 23.53], [1.55, 7.83, 23.8], [1.51, 4.28, 23.75], [5.55, 2.06, 24.54], [3.0, 5.98, 24.7], [0.09, 4.01, 25.23], [0.13, 0.15, 25.25], [3.0, 1.75, 24.8], [5.33, 6.18, 25.55], [3.16, 7.27, 26.67], [3.3, 3.15, 26.66], [3.27, 2.47, 37.83], [4.7, 4.49, 37.97], [3.27, 4.49, 35.85], [4.7, 2.47, 35.91], [3.27, 2.47, 33.88], [4.7, 4.49, 33.88], [3.28, 4.47, 31.85], [4.71, 2.45, 31.86], [3.27, 2.41, 29.85], [4.73, 4.47, 29.85], [3.28, 4.6, 28.01], [4.67, 2.54, 27.8], [3.27, 6.51, 37.83], [4.7, 0.45, 37.97], [3.27, 0.45, 35.85], [4.7, 6.51, 35.91], [3.27, 6.51, 33.88], [4.7, 0.45, 33.88], [3.27, 0.41, 31.83], [4.72, 6.49, 31.83], [3.3, 6.45, 29.82], [4.73, 0.44, 29.85], [3.29, 0.56, 28.02], [4.75, 6.5, 27.36], [0.41, 2.47, 37.83], [1.84, 4.49, 37.97], [0.41, 4.49, 35.85], [1.84, 2.47, 35.91], [0.41, 2.47, 33.88], [1.84, 4.49, 33.88], [0.42, 4.46, 31.88], [1.84, 2.45, 31.86], [0.42, 2.47, 29.79], [1.82, 4.49, 29.87], [0.46, 4.46, 27.83], [1.89, 2.53, 27.8], [0.41, 6.51, 37.83], [1.84, 0.45, 37.97], [0.41, 0.45, 35.85], [1.84, 6.51, 35.91], [0.41, 6.51, 33.88], [1.84, 0.45, 33.88], [0.42, 0.44, 31.87], [1.83, 6.49, 31.82], [0.33, 6.53, 29.6], [1.81, 0.42, 29.85], [0.39, 0.54, 27.77], [1.9, 6.58, 27.82]], "largest_force_eV_per_A": 0.017}, "notes_on_the_results": {"warnings": ["The Fermi level has reached r²SCAN's own conduction band, whose carriers hold it back, so the barriers are less sure. The edges are read just behind the relaxed atoms.", "A negative barrier's size isn't reliable, since the edges were corrected after the charge had settled, and the k-mesh misses the band's extremum. It means that there is little or no barrier, and that the other is about the gap.", "The joined cell has rearranged, moving an atom of O in SrSnO₃ by 1.5 Å, and another search could end elsewhere.", "The crystals have begun to react or mix, and the values include that. These atoms have lost at least half of their shortest bonds to their own crystal, and are bonded to the other: 2 O of SrSnO₃ (from Sn to Al)."]}, "run_times": ["structure search with the learned potential PET-MAD and D3 (118 atoms): 234 s on 16 vCPUs (Intel Xeon).", "r²SCAN+rVV10 potentials and edges of a bulk crystal in our DFT code (20 atoms): 15 s on 16 vCPUs (AMD EPYC).", "HSE06 band edges of a bulk crystal in our DFT code (20 atoms): 12 s on 60 vCPUs (AMD EPYC).", "r²SCAN+rVV10 relaxation of a slab in our DFT code, 5 runs (48 to 118 atoms): 33 to 695 s each on 16 vCPUs (AMD EPYC).", "r²SCAN+rVV10 single point of a slab in our DFT code, 5 runs (48 to 118 atoms): 17 to 282 s each on 16 vCPUs (AMD EPYC, Intel Xeon)."]}